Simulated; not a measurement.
{"title": "Diffusion of Cr through NbB₂, as an interstitial", "series": ["Cr in conducting borides, oxides and phosphides, between the sites", "Guests in NbB₂, between the sites"], "method": "Plane-wave PAW DFT in our DFT code, in a neutral periodic cell of the ideal crystal, of fixed size, at 0 K, with no zero-point energy or spin–orbit coupling. The learned potential PET-OMat-S 1.0 proposed starting structures, and gives none of the values. r²SCAN relaxed them with quicker settings: a 2×2×2 k-mesh, a smearing of 0.2 eV, coarser grids, larger cores for a host's late metals, and plane waves that fade out around 390 eV. r²SCAN's energies are single points at those structures, on a 6×6×5 mesh (interpolated from a coarser one) with that cutoff at 510 eV and a search for lower electronic and magnetic states, and are extrapolated from a smearing of 0.1 eV to none. PBEsol, RPBE and optB86b-vdW gave single points on the coarse mesh, with spin only where r²SCAN has moments and with those structures stretched to each one's own lattice, and take r²SCAN's correction for the mesh.", "search": "The potential found 15 forms and tried 90 paths between them. r²SCAN then made 18 relaxations, screened the saddles that could matter by single points, and made 10 climbing-image elastic bands, from bent starts. No saddle's vibrations were calculated. The search lets the guest push out a host atom that stays near, but adds no other defect to the ideal crystal. This is diffusion through the perfect lattice, while in a real film grain boundaries are often much faster.", "definitions": "The migration barrier is the highest saddle of the lowest path found on which the guest can travel without end, over the defect's lowest form. The highest saddle over the guest's own element is the solution energy plus the barrier. The guest comes from body-centred cubic Cr, begun antiferromagnetic, whose atoms' moments, in μB, are 2.5 in r²SCAN, 0.0 in PBEsol, 1.4 in RPBE and 0.8 in optB86b-vdW. A relaxation volume is by how much the defect would swell the crystal at a fixed shape (which the bulk modulus also assumes), and directions are on the conventional cell's three axes.", "known_errors": "Interstitials' barriers in compounds haven't been checked against measurements. In tests, a final mesh 1.6 times as dense moved 9 barriers by 0.01 eV on average (0.4% of their size, and 0.03 eV at most), and 21 vacancies' formation energies by 0.03 eV on average (1.4% of their size, and 0.13 eV at most). Cells of twice the size moved 14 barriers by 0.09 eV on average (3.0% of their size, and 0.39 eV at most), and 12 vacancies' formation energies by 0.07 eV on average (2.3% of their size, and 0.29 eV at most). VASP in our DFT code's place moved 7 barriers by 0.01 eV on average (0.3% of their size, and 0.02 eV at most), and 4 vacancies' formation energies by 0.01 eV on average (0.3% of their size, and 0.02 eV at most). The search can miss a lower path or form. Of 53 routes that a test searched again, twice as hard and with other potentials, 4 ended with a saddle or a resting form over 0.1 eV lower, and 2 with one that much higher, by up to 23% of the barrier. ", "host": {"name": "NbB₂", "structure": "AlB₂ type", "space_group": "P6/mmm (191)", "r²SCAN lattice constants, Å": [3.102, 3.102, 3.324], "r²SCAN bulk modulus, GPa": 297, "supercell": "192 sites, at least 12.41 Å from their images", "formation energy, eV per atom": {"r²SCAN": -0.75, "PBEsol": -0.79, "RPBE": -0.71, "optB86b-vdW": -0.74}, "r²SCAN mean Bader charges, e": {"Nb": 1.42, "B": -0.71}}, "values": {"migration barrier, eV": {"r²SCAN": 1.49, "PBEsol": 1.36, "RPBE": 1.52, "optB86b-vdW": 1.38}, "solution energy, eV": {"r²SCAN": 7.27, "PBEsol": 7.15, "RPBE": 6.83, "optB86b-vdW": 6.88}, "highest saddle over the guest's own element, eV": {"r²SCAN": 8.76, "PBEsol": 8.52, "RPBE": 8.36, "optB86b-vdW": 8.27}, "directions": "That barrier is for travel within the (0 0 1) plane or any equivalent.", "migration barrier in all three dimensions, eV": {"r²SCAN": 2.46, "PBEsol": 2.44, "RPBE": 2.36, "optB86b-vdW": 2.4}, "with the guest never resting on a host atom's site": {"lowest such form over the lowest of all, eV": {"r²SCAN": 1.42, "PBEsol": 1.29, "RPBE": 1.46, "optB86b-vdW": 1.32}, "migration barrier from that form, eV": {"r²SCAN": 0.07, "PBEsol": 0.08, "RPBE": 0.06, "optB86b-vdW": 0.06}}, "agreement": "r²SCAN, PBEsol, RPBE and optB86b-vdW put the migration barrier from 1.36 to 1.52 eV, a spread of 11% of r²SCAN's value."}, "rates": {"about": "Each is log₁₀ of a rate in s⁻¹, as ν exp(−E/kT) with that functional's energy. ν is 4.1 THz, the frequency in a sine-shaped well of the limiting hop's r²SCAN height, length and mass. That leaves out the entropy and the number of equivalent hops, which can add two or more decades, and an error of 0.1 eV is 0.75 decades at 400 °C.", "one interstitial's passages over the highest saddle": {"100 °C": {"r²SCAN": -7.5, "PBEsol": -5.8, "RPBE": -7.9, "optB86b-vdW": -6.1}, "400 °C": {"r²SCAN": 1.4, "PBEsol": 2.4, "RPBE": 1.2, "optB86b-vdW": 2.3}, "800 °C": {"r²SCAN": 5.6, "PBEsol": 6.2, "RPBE": 5.5, "optB86b-vdW": 6.1}}}, "the lowest form, in r²SCAN": {"form": "The guest is on a site of B, 0.11 Å from its centre. Empty or shared site: B (1.7 Å from the guest). An atom of B (2.0 Å from the guest) lies off the sites, 1.55 Å from an atom of B. An atom of B (2.0 Å from the guest) lies off the sites, 1.55 Å from an atom of B.", "guest's nearest atoms' distances, Å": {"B": [1.95, 1.95, 1.96, 1.96]}, "guest's moment, μB": 0.0, "relaxation volume, Å³": 19.3, "atoms around the guest (x y z from it, Å)": "B -1.64 1.06 0.00; B 1.64 1.06 0.00; B 0.00 -1.80 0.77; B 0.00 -1.80 -0.77; Nb 0.00 1.92 1.72; Nb 0.00 1.92 -1.72; Nb -1.63 -0.77 1.86; Nb -1.63 -0.77 -1.86; Nb 1.63 -0.77 -1.86; Nb 1.63 -0.77 1.86; B -1.44 -2.55 0.00; B 1.45 -2.55 0.00; B -3.12 0.11 0.00; B 3.12 0.11 0.00; B -1.57 2.82 0.00; B 1.57 2.82 0.00; B 0.00 0.12 3.37; B 0.00 0.12 -3.37; B -3.05 -1.67 0.00; B 3.05 -1.67 0.00"}, "the highest saddle, in r²SCAN": {"on a hop in which": "the guest moves 0.53 Å", "guest's nearest atoms' distances, Å": {"B": [1.97, 1.97, 2.31, 2.31, 2.31, 2.32], "Nb": [2.07, 2.25, 2.25]}, "guest's Bader charge, e": 0.29, "guest's Bader volume, Å³": 8.5, "guest's moment, μB": 0.0, "relaxation volume, Å³": 18.2, "atoms around the guest (x y z from it, Å)": "B -0.24 0.14 -1.95; B -0.24 0.14 1.95; Nb 1.80 -1.03 0.00; Nb -0.21 2.24 0.00; Nb -2.05 -0.94 0.00; B -0.20 -1.62 -1.64; B -0.19 -1.62 1.64; B 1.31 0.98 -1.64; B 1.31 0.98 1.64; B -1.75 1.01 -1.68; B -1.75 1.01 1.68; B 1.38 -2.58 -1.71; B 1.38 -2.58 1.71; B 2.92 0.10 -1.71; B 2.92 0.10 1.71; Nb -0.18 -3.45 0.00; Nb 2.90 1.89 0.00"}, "path": {"about": "Energies here are r²SCAN's with the quicker settings, over form A, which is the lowest with the final ones. These hops can be repeated without end, and each round advances the guest by 1.55 Å along [1 0 0] on average.", "forms": {"A": {"energy, eV": 0.0, "form": "The guest is on a site of B, 0.11 Å from its centre. Empty or shared site: B (1.7 Å from the guest). An atom of B (2.0 Å from the guest) lies off the sites, 1.55 Å from an atom of B. An atom of B (2.0 Å from the guest) lies off the sites, 1.55 Å from an atom of B."}, "B": {"energy, eV": 1.31, "form": "The guest lies off the sites, 1.29 Å from the nearest."}, "C": {"energy, eV": 1.33, "form": "The guest lies off the sites, 1.66 Å from the nearest."}}, "hops": [{"from": "B", "to": "C", "in which": "the guest moves 0.53 Å", "top, eV": 1.37}, {"from": "C", "to": "B", "in which": "the guest moves 0.53 Å", "top, eV": 1.37}, {"from": "B", "to": "B", "in which": "the guest moves 1.5 Å", "top, eV": 1.45}]}, "notes_on_the_results": {"doubts": ["In r²SCAN this ideal crystal would gain by forming vacancies at any chemical potentials, so a real one probably differs from it, and nothing is given for an equilibrium."]}, "run_times": ["r²SCAN relaxation of the perfect supercell, in our DFT code (192 atoms): 84 s on 16 vCPUs (AMD EPYC).", "r²SCAN single points at the full cutoff, on the fine mesh with a search for lower electronic states, and on the coarse mesh, in our DFT code (192 atoms): 1,303 s on 32 vCPUs (Intel Xeon).", "single points in PBEsol, RPBE, optB86b-vdW, in our DFT code (192 atoms): 372 s on 8 vCPUs (Intel Xeon).", "relaxations of a reference crystal or molecule in each functional, in our DFT code, 8 runs (1 to 36 atoms): 7 to 52 s each on 8 vCPUs (AMD EPYC).", "a search for forms and paths with the learned potential PET-OMat-S 1.0, which only proposes structures (193 atoms): 1,848 s on 8 vCPUs (Intel Xeon).", "a stretch of the search for the lowest path, which is many r²SCAN relaxations and elastic bands, in our DFT code (193 atoms): 687 s on one H100.", "r²SCAN single points at the full cutoff, on the fine mesh with a search for lower electronic states, and on the coarse mesh, in our DFT code, 6 runs (193 atoms): 32 to 61 s each on one H100.", "single points in PBEsol, RPBE, optB86b-vdW, in our DFT code (193 atoms): 40 s on one H100."]}